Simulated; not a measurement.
{"property": "energy of slip along a plane", "host": "GaAs", "host_structure": "wurtzite", "slip": "slip by 1/3[-1 2 -1 0] on (1 0 -1 0), between its closer planes", "series": ["The slip by 1/3[-1 2 -1 0] on (1 0 -1 0), between its closer planes in wurtzite crystals", "Slip in wurtzite GaAs"], "definition": "It's the generalised stacking-fault energy: the excess over the perfect crystal, for each unit of area, as the crystal above a plane slips on that below. Its highest value is the unstable fault energy, and isn't a dislocation's Peierls barrier. On the straight path the atoms and the cell relax only along the normal. Its second half mirrors its first. On the free path they also relax sideways, at right angles to the vector. No atom relaxes along the vector, and the plane keeps its smallest cell, so a lower route may exist. Where the plane has unlike gaps between its layers of atoms, the curve is for one of them, which the structure shows.", "method": "r²SCAN, with plane waves and PAW, in a leaning periodic cell of 24 atoms with no vacuum, and one slip plane in its 21 Å. The learned potential PET-MAD mapped 165 shifts, up to 1.4 Å to either side of the straight path. Its lowest route gave the free path's starts. The plane waves faded out smoothly about a cutoff of 390 eV, with Gaussian smearing of 0.05 eV, and energies are taken to zero width. It was relaxed on 7×4×1 (generalised) k-points, and its energy is on 12×7×1. The DFT code's search for lower electronic states ran on each final structure, and included magnetic ones. HSE06, PBEsol and LDA repeated the highest points as single points on r²SCAN's structures, at 300, 300 and 300 eV. The structures were scaled by 0.998 for PBEsol and 0.989 for LDA, which brings the pure host to that functional's own volume. HSE06 took the coarser mesh, and its energies add r²SCAN's change from that to the finer one. There is no spin–orbit coupling, and no vibration or temperature. Neighbours are listed out to 2.99 Å, or to 1.22 times the nearest one's distance if that is more.", "known_errors": "The energy of slip hasn't been checked against measurements. Cells half as long again moved six curves' tops by 0.3% on average. A search on a wider grid, with about four times the points, found no lower unbroken path for any of 20 curves drawn at random.", "geometry_r2SCAN": {"vector_in_the_printed_cells_ang": [-3.994, 0.0, 0.0], "its_length_ang": 3.994, "gap_between_the_atomic_planes_ang": 1.153}, "straight_path": {"highest_energy_mJ_per_m2": {"r2SCAN": 1812, "HSE06": 1856, "PBEsol": 1768, "LDA": 1848}, "agreement": "The methods agree on the sign. They span 88, or 5% of their mean size.", "its_share_of_the_vector": 0.5, "steepest_slope_r2SCAN_GPa": 21.75, "curve_r2SCAN": {"share_of_the_vector": [0.071, 0.143, 0.214, 0.286, 0.357, 0.429, 0.5], "energy_mJ_per_m2": [340, 941, 1373, 1618, 1739, 1795, 1812], "restoring_stress_GPa": [20.47, 19.07, 11.47, 6.03, 2.8, 1.22, -0.01], "expansion_along_the_normal_ang": [0.1, 0.32, 0.52, 0.67, 0.78, 0.83, 0.84], "gap_on_the_mesh_eV": [1.31, 0.95, 0.45, 0.0, 0.0, 0.0, 0.0], "shortest_distance_across_the_plane_ang": ["Ga–As 2.30", "As–Ga 2.26", "Ga–As 2.27", "Ga–As 2.27", "As–Ga 2.28", "Ga–As 2.28", "Ga–As 2.28"]}, "at_the_highest_point_r2SCAN": {"on_the_coarser_mesh_mJ_per_m2": 1821, "nearest_inequivalent_atoms": [{"element": "Ga", "height_ang": -4.44, "neighbours_ang": "3 As at 2.451, 1 As at 2.463", "bader_charge_e": 0.78}, {"element": "Ga", "height_ang": -3.3, "neighbours_ang": "1 As at 2.384, 2 As at 2.454, 1 As at 2.463", "bader_charge_e": 0.81}, {"element": "As", "height_ang": -3.28, "neighbours_ang": "1 Ga at 2.394, 2 Ga at 2.451, 1 Ga at 2.463", "bader_charge_e": -0.75}, {"element": "As", "height_ang": -1.06, "neighbours_ang": "1 Ga at 2.281, 1 Ga at 2.384, 1 Ga at 2.463", "bader_charge_e": -0.76}, {"element": "Ga", "height_ang": -1.04, "neighbours_ang": "1 As at 2.281, 1 As at 2.394, 1 As at 2.463", "bader_charge_e": 0.68}, {"element": "Ga", "height_ang": 1.06, "neighbours_ang": "1 As at 2.281, 1 As at 2.394, 1 As at 2.463", "bader_charge_e": 0.68}], "cell_ang": [[3.994, 0.0, 0.0], [0.0, 6.589, 0.0], [-1.997, 0.0, 21.598]], "atoms_ang": ["Ga 0.000 3.284 0.598", "As 0.000 0.821 0.616", "Ga 0.000 6.579 2.920", "As 0.000 4.115 2.902", "Ga 1.997 3.284 4.059", "As 1.997 0.821 4.076", "Ga 1.997 6.579 6.382", "As 1.997 4.115 6.362", "Ga 0.000 3.284 7.521", "As 0.000 0.821 7.534", "Ga 0.000 6.579 9.779", "As 0.000 4.115 9.755", "Ga 0.000 3.284 11.879", "As 0.000 0.821 11.903", "Ga 0.000 6.579 14.137", "As 0.000 4.115 14.124", "Ga 1.997 3.284 15.276", "As 1.997 0.821 15.296", "Ga 1.997 6.579 17.599", "As 1.997 4.115 17.582", "Ga 0.000 3.284 18.738", "As 0.000 0.821 18.756", "Ga 0.000 6.579 21.060", "As 0.000 4.115 21.042"]}}, "free_path": {"highest_energy_mJ_per_m2": {"r2SCAN": 1615, "HSE06": 1652, "PBEsol": 1605, "LDA": 1683}, "agreement": "The methods agree on the sign. They span 78, or 5% of their mean size.", "its_share_of_the_vector": 0.5, "curve_r2SCAN": {"share_of_the_vector": [0.071, 0.143, 0.214, 0.286, 0.357, 0.429, 0.5, 0.571, 0.643, 0.714, 0.786, 0.857, 0.929], "energy_mJ_per_m2": [334, 896, 1277, 1476, 1566, 1604, 1615, 1604, 1566, 1476, 1277, 896, 334], "restoring_stress_GPa": [19.71, 17.27, 9.73, 4.79, 1.98, 0.78, -0.01, -0.78, -1.98, -4.79, -9.73, -17.27, -19.71], "expansion_along_the_normal_ang": [0.09, 0.28, 0.45, 0.58, 0.67, 0.72, 0.73, 0.72, 0.67, 0.58, 0.45, 0.28, 0.09], "move_to_the_side_ang": [0.0, 0.0, 0.0, 0.0, 0.0, 0.0, 0.0, 0.0, 0.0, 0.0, 0.0, 0.0, 0.0], "gap_on_the_mesh_eV": [1.3, 0.98, 0.52, 0.08, 0.0, 0.0, 0.0, 0.0, 0.0, 0.08, 0.52, 0.98, 1.3], "shortest_distance_across_the_plane_ang": ["As–Ga 2.31", "Ga–As 2.28", "Ga–As 2.29", "Ga–As 2.29", "As–Ga 2.30", "As–Ga 2.30", "As–Ga 2.30", "As–Ga 2.30", "As–Ga 2.30", "Ga–As 2.29", "Ga–As 2.29", "Ga–As 2.28", "As–Ga 2.31"]}, "at_the_highest_point_r2SCAN": {"on_the_coarser_mesh_mJ_per_m2": 1622, "nearest_inequivalent_atoms": [{"element": "Ga", "height_ang": -3.24, "neighbours_ang": "1 As at 2.391, 1 As at 2.441, 2 As at 2.456", "bader_charge_e": 0.81}, {"element": "As", "height_ang": -3.22, "neighbours_ang": "1 Ga at 2.407, 1 Ga at 2.441, 2 Ga at 2.465", "bader_charge_e": -0.76}, {"element": "As", "height_ang": -1.03, "neighbours_ang": "1 Ga at 2.283, 1 Ga at 2.298, 1 Ga at 2.391", "bader_charge_e": -0.77}, {"element": "Ga", "height_ang": -1.01, "neighbours_ang": "1 As at 2.283, 1 As at 2.298, 1 As at 2.407", "bader_charge_e": 0.7}, {"element": "As", "height_ang": 1.06, "neighbours_ang": "1 Ga at 2.283, 1 Ga at 2.298, 1 Ga at 2.391", "bader_charge_e": -0.77}, {"element": "Ga", "height_ang": 3.26, "neighbours_ang": "1 As at 2.391, 1 As at 2.441, 2 As at 2.456", "bader_charge_e": 0.81}], "cell_ang": [[3.994, 0.0, 0.0], [0.0, 6.589, 0.0], [-1.997, 0.0, 21.49]], "atoms_ang": ["Ga 0.000 3.285 0.652", "As 0.000 0.822 0.680", "Ga 0.000 6.577 2.986", "As 0.000 4.115 2.956", "Ga 1.997 3.291 4.112", "As 1.997 0.823 4.143", "Ga 1.997 6.559 6.447", "As 1.997 4.106 6.417", "Ga 0.000 3.280 7.584", "As 0.000 0.839 7.600", "Ga 0.000 6.485 9.815", "As 0.000 4.202 9.789", "Ga 0.000 3.191 11.853", "As 0.000 0.908 11.878", "Ga 0.000 6.575 14.084", "As 0.000 4.134 14.068", "Ga 1.997 3.264 15.221", "As 1.997 0.812 15.251", "Ga 1.997 6.585 17.555", "As 1.997 4.118 17.525", "Ga 0.000 3.283 18.682", "As 0.000 0.821 18.712", "Ga 0.000 6.580 21.016", "As 0.000 4.117 20.988"]}}, "perfect_crystal_r2SCAN": {"space_group": "P6_3mc (186)", "unstrained_cell_to_which_the_indices_refer": {"a_ang": 3.994, "b_ang": 3.994, "c_ang": 6.589, "alpha": 90.0, "beta": 90.0, "gamma": 120.0}, "bulk_modulus_at_fixed_shape_and_sites_GPa": 72, "unstrained_gap_eV": 0.96, "atoms": [{"element": "Ga", "neighbours_ang": "3 As at 2.451, 1 As at 2.463", "bader_charge_e": 0.78}, {"element": "As", "neighbours_ang": "3 Ga at 2.451, 1 Ga at 2.463", "bader_charge_e": -0.78}]}, "run_times": ["r²SCAN relaxation of the perfect crystal, in the DFT code (4 atoms): 16 s on 8 vCPUs (AMD EPYC).", "a search of paths of slip on the learned potential PET-MAD (16 atoms): 43 s on 16 vCPUs (AMD EPYC).", "r²SCAN single points of the perfect crystal, in the DFT code (24 atoms): 51 s on 8 vCPUs (Intel Xeon).", "r²SCAN relaxations and single points along a slip, in the DFT code, 3 runs (24 atoms): 234 to 5,994 s each on 16 vCPUs (AMD EPYC, AMD EPYC 9755, Intel Xeon).", "HSE06 single points on r²SCAN's structures, in the DFT code (24 atoms): 954 s on 16 vCPUs (AMD EPYC 9755).", "PBEsol search for the perfect crystal's volume, in the DFT code (4 atoms): 12 s on 8 vCPUs (Intel Xeon).", "PBEsol single points on r²SCAN's structures, in the DFT code (24 atoms): 287 s on 16 vCPUs (Intel Xeon).", "LDA search for the perfect crystal's volume, in the DFT code (4 atoms): 10 s on 8 vCPUs (Intel Xeon).", "LDA single points on r²SCAN's structures, in the DFT code (24 atoms): 408 s on 16 vCPUs (Intel Xeon)."]}